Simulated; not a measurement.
{"material": "P6/mmm LaCu₂(10-10) on Pbam PbZrO₃(100)", "family": "metals on semiconductors and insulators", "design": {"substrate": "PbZrO3", "film": "LaCu2", "fit": 1}, "method": "One abrupt interface between two stoichiometric slabs in vacuum, at 0 K, with the film strained to the substrate. Indices are on the axes of each space group's standard setting. Each crystal was relaxed beforehand in r²SCAN+rVV10 in VASP. The learned potential PET-MAD ranked its faces and endings, and with D3 chose the arrangement, and but for magnetic metals and some other magnets set the film's thinning and inner displacements and each slab's far face, which DFT holds as they are. r²SCAN+rVV10 in our DFT code (PAW, 480 eV, dipole correction) relaxed up to 6 Å on each side of the interface, and the same atoms of each slab alone, for up to three pairs of endings. The values are those of the pair with the highest work of separation less the cost of its two cuts, which is the potential's less what the bare slabs gain in DFT. Band edges are those of the unstrained bulk crystals in HSE06, plus any spin–orbit shift from r²SCAN in VASP, lined up by the atoms' potentials in each slab's middle, and followed to the interface along any field there.", "check_against_measurements": {"summary": "The barriers were compared with published measurements on 249 pairs, whatever face was measured and with a pair's two barriers related by its measured gap, and were 0.45 eV off for electrons and 0.53 for holes (root mean square), with the largest misses on wide gaps. Their differences between two substrates under one metal beat predicting none, though for electrons only narrowly without the gaps of over 5 eV, but those between two metals on one substrate didn't: they were 0.44 eV off against 0.38, though 70% of those measured at 0.2 eV or more had the right sign. The works were compared with those of 62 pairs, mostly from liquid drops on ceramics or glass and then raised by 28% (the median by which the solid metals' calculated surface energies exceed their liquids' measured surface tensions), and were 0.76 J/m² too high on average, most of all on nitrides, SiC and diamond, and their differences were worse than predicting none (1.04 against 0.54 J/m²). The dipole is unchecked. Where two metals' barriers were calculated to differ by 0.65 eV or more, the measured difference was typically a third of that, so a ranking of metals is the calculation's, and may not hold in real contacts. The 25 electron barriers that were calculated at 0.6 eV or less, with 1.5 eV or more for holes, were 0.5 eV too low on average. About a fifth of the library was added after this comparison: most of its magnets, ordered alloys and semimetals, every crystal of over 24 atoms, and those with Pr, Nd or a noble gas. Eleven electron barriers with those metals, seven of them Cr's, were then 0.77 eV off, or 0.43 without Cr on BN, which was 2.2 eV too low. Three more were stopped unfinished.", "properties": {"electron barrier": {"bar": "missed, with an error in a change of substrate of 0.63 eV, against a bar of 0.40 and 1.31 for predicting no change", "least_change_taken_as_resolved": "0.65 eV"}, "hole barrier": {"bar": "missed, with an error in a change of substrate of 0.80 eV, against a bar of 0.40 and 1.71 for predicting no change", "least_change_taken_as_resolved": "0.8 eV"}}, "failed": {"a barrier's change between two metals on one substrate": "an error of 0.44 eV, against a bar of 0.40 and 0.38 for predicting no change", "work of separation": "an error in a change of 1.04 J/m², against a bar of 0.45 and 0.54 for predicting no change"}}, "known_limit": "Against measurements of liquid metals on crystals with a gap, this method's works of separation did worse than predicting no change. They are those of ideal, clean faces, and can be many times the measured ones, above all on diamond, SiC and nitrides.", "warnings": ["Only those faces of PbZrO₃ that have small cells were tried, so it may have one of lower energy.", "Nothing tests how far the two crystals would react in time, or whether this interface could be grown. Other faces, endings or oxygen contents can give very different values."], "caution": "Some of these results are doubtful; see the notes after them.", "substrate": {"formula": "PbZrO3", "space_group": "Pbam", "lattice_lengths_A": [5.88, 11.804, 8.193], "face": "(100)", "cells_in_the_ending": 1, "outer_planes_before_relaxing": "O₂, Pb₂Zr₂ at 0.4 Å, O₆ at 1.7 Å, O₂ at 1.9 Å (the cut goes through a plane of Pb₃Zr₄O₃, and leaves it partly filled, with Pb₂Zr₂O)", "on_the_relaxed_bare_face": "each element's outermost atom lies at a depth of 0.0 Å for O, 0.6 Å for Zr and 0.8 Å for Pb", "hse06_gap_eV": 3.53, "r2scan_rvv10_gap_without_spin_orbit_coupling_eV": 3.12, "spin_orbit_coupling_included": true, "bare_ionisation_energy_eV": 5.27, "bare_electron_affinity_eV": 1.74}, "film": {"formula": "LaCu2", "space_group": "P6/mmm", "lattice_lengths_A": [4.283, 4.283, 3.848], "face": "(10-10)", "cells_in_the_ending": 1, "outer_planes_before_relaxing": "La, Cu at 1.2 Å, Cu at 2.5 Å", "on_the_relaxed_bare_face": "each element's outermost atom lies at a depth of 0.0 Å for La and 0.9 Å for Cu", "note": "The lattice lengths are the unstrained crystal's, and the bare levels the strained film's.", "bare_work_function_eV": 2.77}, "fit": "6 cells of LaCu₂(10-10) on 1 of PbZrO₃(100), with [1-210] along [001], in 96.7 Å² and 212 atoms; the film is strained by +2.3% and −4.4% in the plane and +2.3% along its normal", "values": {"electron_barrier_eV": 0.74, "hole_barrier_eV": 2.79, "work_of_separation_J_per_m2": 1.93, "shortest_distance_across_A": 2.33, "interface_dipole_eV": 0.29}, "standard_errors": {}, "definitions": {"electron_barrier_eV": "The substrate's conduction edge less the Fermi level.", "hole_barrier_eV": "The Fermi level less the substrate's valence edge.", "work_of_separation_J_per_m2": "The energy to part the interface into two relaxed slabs, with the film still strained.", "shortest_distance_across_A": "The shortest distance between an atom of the substrate and one of the film.", "interface_dipole_eV": "How far joining raises the film's levels against the substrate's, from where a common vacuum level puts them."}, "search": ["the learned potential PET-MAD, with D3's dispersion, relaxed 48 placings of 6 pairs of endings, and has a work of separation of 2.04 J/m² for this one", "PbZrO₃ ends, before relaxing and in one cell of its face, in O₂, Pb₂Zr₂ at 0.4 Å, O₆ at 1.7 Å, O₂ at 1.9 Å (the cut goes through a plane of Pb₃Zr₄O₃, and leaves it partly filled, with Pb₂Zr₂O)", "LaCu₂ ends, before relaxing and in one cell of its face, in La, Cu at 1.2 Å, Cu at 2.5 Å"], "other_endings": ["in the same DFT with LaCu₂ ending in Cu, Cu at 1.2 Å, La at 2.5 Å, which ranks 0.54 J/m² behind: electron barrier 1.44 eV, hole barrier 2.10 eV, dipole +0.99 eV and work of separation 1.32 J/m², with a bare work function of 4.16 eV for LaCu₂ and Cu–O nearest across (its joined cell's furthest atom, of Pb, moved 2.33 Å; less sure, for a rearranged joined cell, a rearranged bare slab and the start of a reaction or of mixing)", "in the same DFT with PbZrO₃ ending in PbO₂, PbZr₂ at 0.4 Å, O₆ at 1.7 Å, O₂ at 1.9 Å (the cut goes through a plane of Pb₂Zr₄O₂, and leaves it partly filled, with PbZr₂O₂) and LaCu₂ ending in Cu, Cu at 1.2 Å, La at 2.5 Å, which ranks 0.81 J/m² behind: electron barrier 1.42 eV, hole barrier 2.11 eV, dipole +0.78 eV and work of separation 1.06 J/m², with a bare ionisation energy of 5.50 eV for PbZrO₃, a bare work function of 4.16 eV for LaCu₂ and Cu–O nearest across (its joined cell's furthest atom, of Pb, moved 2.16 Å; less sure, for a rearranged joined cell, a rearranged bare slab and the start of a reaction or of mixing)"], "bonding": "shortest distance across 2.33 Å (La–O, the film's atom first); contacts within 1.17 times their covalent radii and 0.7 Å of both atoms' shortest: La–O 12.4 per nm² at 2.33–2.78 Å, Cu–Pb 2.1 per nm² at 2.64–2.71 Å, Cu–Zr 2.1 per nm² at 3.31–3.32 Å, La–Pb 2.1 per nm² at 3.34–3.80 Å", "structure": {"cell_A": [[8.193, 0.0, 0.0], [0.0, 11.804, 0.0], [0.0, 0.0, 50.4]], "symbols": "O O Zr Zr Pb Pb O O O O O O O O O Pb Pb O Zr Zr Zr Zr O Pb Pb O O O O O O O O O O Pb Pb O Zr Zr Zr Zr O Pb Pb O O O O O O O O O O Pb Pb O Zr Zr Zr Zr O Pb Pb O O O O O O O O O O Pb Pb O Zr Zr Zr Zr O Pb Pb O O O O O O O O O O Pb Pb O Zr Zr Zr Zr O Pb Pb O O O O O O O O O O Pb Pb O Zr Zr Zr Zr O Pb Pb O O O O O O O O O Pb Pb Zr Zr O O Cu Cu La Cu Cu La Cu Cu La Cu Cu La Cu Cu La Cu Cu La Cu Cu La Cu Cu La Cu Cu La Cu Cu La Cu Cu La Cu Cu La Cu Cu La Cu Cu La Cu Cu La Cu Cu La Cu Cu La Cu Cu La Cu Cu La Cu Cu La Cu Cu La Cu Cu La Cu Cu La Cu Cu La", "substrate_atoms": 140, "positions_from_the_learned_potential_A": [[0.01, 1.43, 6.9], [4.1, 1.38, 6.97], [2.07, 1.3, 7.52], [6.13, 1.26, 7.51], [8.16, 4.05, 7.66], [4.18, 4.57, 7.72], [1.9, 2.95, 8.53], [6.3, 2.93, 8.48], [5.84, 5.67, 8.68], [2.52, 5.72, 8.7], [6.1, 11.78, 8.88], [2.06, 11.71, 8.79], [6.6, 8.8, 8.99], [1.73, 8.58, 9.21], [0.02, 4.57, 9.88], [3.66, 7.38, 9.85], [8.13, 7.49, 8.37], [4.12, 3.99, 10.1], [6.16, 10.19, 10.27], [1.99, 10.26, 10.29], [6.13, 4.52, 10.35], [2.07, 4.44, 10.33], [4.07, 9.98, 10.44], [8.17, 1.46, 10.6], [4.15, 1.39, 10.64], [8.19, 10.74, 10.71], [6.38, 2.8, 11.55], [1.81, 2.85, 11.6], [2.43, 0.03, 11.76], [5.75, 0.02, 11.77], [2.3, 5.98, 11.64], [5.98, 5.85, 11.81], [1.86, 9.05, 12.05], [6.35, 9.03, 12.01], [0.0, 1.11, 12.94], [4.1, 10.35, 12.95], [0.0, 10.28, 12.99], [4.1, 1.86, 13.08], [2.05, 7.37, 13.18], [6.14, 7.37, 13.18], [2.05, 1.47, 13.28], [6.14, 1.47, 13.28], [4.1, 7.76, 13.39], [0.0, 4.38, 13.47], [4.1, 4.45, 13.52], [0.0, 7.01, 13.53], [1.79, 3.09, 14.52], [6.41, 3.09, 14.52], [5.75, 5.9, 14.7], [2.44, 5.9, 14.7], [5.96, 0.0, 14.7], [2.23, 0.0, 14.7], [6.41, 8.72, 14.89], [1.79, 8.72, 14.89], [0.0, 4.79, 15.88], [4.1, 7.35, 15.89], [0.0, 7.42, 15.94], [4.1, 4.04, 16.02], [6.14, 10.34, 16.12], [2.05, 10.34, 16.12], [6.14, 4.43, 16.22], [2.05, 4.43, 16.22], [4.1, 9.95, 16.33], [0.0, 1.52, 16.41], [4.1, 1.45, 16.46], [0.0, 10.69, 16.47], [6.41, 2.82, 17.46], [1.79, 2.82, 17.46], [2.44, 0.0, 17.64], [5.75, 0.0, 17.64], [2.23, 5.9, 17.64], [5.96, 5.9, 17.64], [1.79, 8.99, 17.83], [6.41, 8.99, 17.83], [0.0, 1.11, 18.82], [4.1, 10.35, 18.83], [0.0, 10.28, 18.88], [4.1, 1.86, 18.96], [2.05, 7.37, 19.06], [6.14, 7.37, 19.06], [2.05, 1.47, 19.16], [6.14, 1.47, 19.16], [4.1, 7.76, 19.27], [0.0, 4.38, 19.35], [4.1, 4.45, 19.4], [0.0, 7.01, 19.41], [1.79, 3.09, 20.4], [6.41, 3.09, 20.4], [5.75, 5.9, 20.58], [2.44, 5.9, 20.58], [5.96, 0.0, 20.58], [2.23, 0.0, 20.58], [6.41, 8.72, 20.77], [1.79, 8.72, 20.77], [0.0, 4.79, 21.76], [4.1, 7.35, 21.77], [0.0, 7.42, 21.82], [4.1, 4.04, 21.9], [6.14, 10.34, 22.0], [2.05, 10.34, 22.0], [6.14, 4.43, 22.1], [2.05, 4.43, 22.1], [4.1, 9.95, 22.21], [8.19, 1.48, 22.15], [4.04, 1.35, 22.24], [8.19, 10.87, 22.29], [6.32, 2.8, 23.42], [1.86, 2.8, 23.41], [2.36, 0.04, 23.59], [5.79, 0.01, 23.6], [2.28, 5.89, 23.47], [5.9, 5.8, 23.58], [1.63, 8.95, 23.54], [6.58, 8.94, 23.55], [8.16, 1.12, 25.14], [4.14, 10.12, 24.72], [0.01, 10.19, 24.68], [4.05, 1.62, 25.41], [2.12, 7.37, 24.84], [6.22, 7.33, 24.9], [2.0, 1.61, 25.02], [6.14, 1.58, 24.99], [4.14, 7.79, 24.59], [0.39, 5.12, 26.7], [4.25, 4.75, 25.53], [0.06, 7.03, 25.22], [1.54, 2.88, 26.58], [6.3, 2.66, 26.75], [5.73, 6.11, 26.47], [2.5, 5.99, 26.36], [6.11, 0.14, 26.88], [2.08, 0.29, 26.97], [6.12, 9.03, 26.19], [2.13, 9.07, 26.19], [5.79, 6.98, 28.67], [2.39, 7.02, 28.77], [6.17, 10.12, 27.72], [2.06, 10.21, 27.7], [4.11, 10.55, 28.22], [0.01, 10.29, 28.17], [2.06, 2.94, 43.5], [4.11, 2.94, 42.36], [2.06, 0.97, 41.18], [0.01, 2.94, 39.91], [2.06, 2.94, 38.63], [0.01, 0.97, 37.39], [2.06, 2.94, 36.15], [4.11, 2.84, 34.85], [2.05, 0.96, 33.51], [0.0, 1.32, 30.97], [2.21, 2.28, 30.73], [8.14, 1.5, 27.66], [6.15, 2.94, 43.5], [0.01, 2.94, 42.36], [6.15, 0.97, 41.18], [4.11, 2.94, 39.91], [6.15, 2.94, 38.63], [4.11, 0.97, 37.39], [6.15, 2.94, 36.15], [0.01, 2.86, 34.84], [6.17, 0.97, 33.51], [4.1, 2.82, 32.37], [5.99, 2.27, 30.72], [4.2, 1.23, 27.78], [2.06, 6.87, 43.5], [4.11, 6.87, 42.36], [2.06, 4.9, 41.18], [0.01, 6.87, 39.91], [2.06, 6.87, 38.63], [0.01, 4.91, 37.39], [2.06, 6.87, 36.15], [4.11, 6.9, 34.91], [2.08, 4.85, 33.81], [0.01, 6.74, 32.54], [2.06, 6.77, 31.41], [0.03, 4.52, 30.5], [6.15, 6.87, 43.5], [0.01, 6.87, 42.36], [6.15, 4.9, 41.18], [4.11, 6.87, 39.91], [6.15, 6.87, 38.63], [4.11, 4.91, 37.39], [6.15, 6.87, 36.15], [0.01, 6.91, 34.93], [6.13, 4.85, 33.78], [4.12, 6.96, 32.5], [6.16, 6.72, 31.35], [4.1, 4.69, 30.34], [2.06, 10.81, 43.5], [4.11, 10.81, 42.36], [2.06, 8.84, 41.18], [0.01, 10.81, 39.91], [2.06, 10.81, 38.63], [0.01, 8.84, 37.39], [2.06, 10.81, 36.15], [4.11, 10.83, 34.79], [2.02, 8.89, 33.74], [0.01, 10.95, 32.3], [1.87, 11.54, 30.73], [0.01, 8.93, 30.23], [6.15, 10.81, 43.5], [0.01, 10.81, 42.36], [6.15, 8.84, 41.18], [4.11, 10.81, 39.91], [6.15, 10.81, 38.63], [4.11, 8.84, 37.39], [6.15, 10.81, 36.15], [0.01, 10.89, 34.8], [6.19, 8.88, 33.71], [4.1, 0.75, 31.06], [6.34, 11.53, 30.71], [4.1, 9.53, 30.47]], "relaxed_positions_A": [[0.01, 1.43, 6.9], [4.1, 1.38, 6.97], [2.07, 1.3, 7.52], [6.13, 1.26, 7.51], [8.16, 4.05, 7.66], [4.18, 4.57, 7.72], [1.9, 2.95, 8.53], [6.3, 2.93, 8.48], [5.84, 5.67, 8.68], [2.52, 5.72, 8.7], [6.1, 11.78, 8.88], [2.06, 11.71, 8.79], [6.6, 8.8, 8.99], [1.73, 8.58, 9.21], [0.02, 4.57, 9.88], [3.66, 7.38, 9.85], [8.13, 7.49, 8.37], [4.12, 3.99, 10.1], [6.16, 10.19, 10.27], [1.99, 10.26, 10.29], [6.13, 4.52, 10.35], [2.07, 4.44, 10.33], [4.07, 9.98, 10.44], [8.17, 1.46, 10.6], [4.15, 1.39, 10.64], [8.19, 10.74, 10.71], [6.38, 2.8, 11.55], [1.81, 2.85, 11.6], [2.43, 0.03, 11.76], [5.75, 0.02, 11.77], [2.3, 5.98, 11.64], [5.98, 5.85, 11.81], [1.86, 9.05, 12.05], [6.35, 9.03, 12.01], [0.0, 1.11, 12.94], [4.1, 10.35, 12.95], [0.0, 10.28, 12.99], [4.1, 1.86, 13.08], [2.05, 7.37, 13.18], [6.14, 7.37, 13.18], [2.05, 1.47, 13.28], [6.14, 1.47, 13.28], [4.1, 7.76, 13.39], [0.0, 4.38, 13.47], [4.1, 4.45, 13.52], [0.0, 7.01, 13.53], [1.79, 3.09, 14.52], [6.41, 3.09, 14.52], [5.75, 5.9, 14.7], [2.44, 5.9, 14.7], [5.96, 0.0, 14.7], [2.23, 0.0, 14.7], [6.41, 8.72, 14.89], [1.79, 8.72, 14.89], [0.0, 4.79, 15.88], [4.1, 7.35, 15.89], [0.0, 7.42, 15.94], [4.1, 4.04, 16.02], [6.14, 10.34, 16.12], [2.05, 10.34, 16.12], [6.14, 4.43, 16.22], [2.05, 4.43, 16.22], [4.1, 9.95, 16.33], [0.0, 1.52, 16.41], [4.1, 1.45, 16.46], [0.0, 10.69, 16.47], [6.41, 2.82, 17.46], [1.79, 2.82, 17.46], [2.44, 0.0, 17.64], [5.75, 0.0, 17.64], [2.23, 5.9, 17.64], [5.96, 5.9, 17.64], [1.79, 8.99, 17.83], [6.41, 8.99, 17.83], [0.0, 1.11, 18.82], [4.1, 10.35, 18.83], [0.0, 10.28, 18.88], [4.1, 1.86, 18.96], [2.05, 7.37, 19.06], [6.14, 7.37, 19.06], [2.05, 1.47, 19.16], [6.14, 1.47, 19.16], [4.1, 7.76, 19.27], [0.0, 4.38, 19.35], [4.1, 4.45, 19.4], [0.0, 7.01, 19.41], [1.79, 3.09, 20.4], [6.41, 3.09, 20.4], [5.75, 5.9, 20.58], [2.44, 5.9, 20.58], [5.96, 0.0, 20.58], [2.23, 0.0, 20.58], [6.41, 8.72, 20.77], [1.79, 8.72, 20.77], [0.0, 4.79, 21.76], [4.1, 7.35, 21.77], [0.0, 7.42, 21.82], [4.1, 4.04, 21.9], [6.14, 10.34, 22.0], [2.05, 10.34, 22.0], [6.14, 4.43, 22.1], [2.05, 4.43, 22.1], [4.1, 9.95, 22.21], [8.2, 1.45, 22.29], [4.06, 1.36, 22.26], [8.19, 10.85, 22.28], [6.28, 2.8, 23.41], [1.9, 2.81, 23.41], [2.36, 0.04, 23.57], [5.78, 0.02, 23.58], [2.29, 5.95, 23.39], [5.87, 5.82, 23.55], [1.64, 8.97, 23.55], [6.57, 8.97, 23.56], [8.16, 1.11, 24.97], [4.14, 10.11, 24.7], [0.01, 10.18, 24.68], [4.06, 1.61, 25.41], [2.13, 7.36, 24.85], [6.22, 7.32, 24.91], [2.0, 1.62, 25.03], [6.14, 1.58, 25.0], [4.14, 7.79, 24.57], [0.4, 5.19, 26.75], [4.27, 4.76, 25.47], [0.06, 7.03, 25.21], [1.5, 2.85, 26.58], [6.33, 2.64, 26.75], [5.71, 6.12, 26.46], [2.51, 5.94, 26.29], [6.14, 0.13, 26.83], [2.06, 0.29, 26.93], [6.11, 9.0, 26.22], [2.14, 9.04, 26.22], [5.7, 7.05, 28.76], [2.45, 7.17, 28.9], [6.16, 10.16, 27.71], [2.06, 10.23, 27.69], [4.11, 10.57, 28.19], [0.01, 10.29, 28.16], [2.03, 2.73, 43.59], [4.08, 2.73, 42.45], [2.03, 0.76, 41.27], [-0.02, 2.73, 40.01], [2.03, 2.73, 38.73], [-0.01, 0.77, 37.49], [2.03, 2.74, 36.25], [4.08, 2.69, 34.95], [2.07, 0.77, 33.61], [-0.0, 1.48, 31.25], [2.17, 2.33, 30.77], [8.15, 1.52, 27.71], [6.13, 2.73, 43.59], [-0.02, 2.73, 42.45], [6.13, 0.76, 41.27], [4.08, 2.73, 40.01], [6.13, 2.73, 38.73], [4.08, 0.77, 37.49], [6.13, 2.74, 36.25], [-0.02, 2.63, 34.93], [6.1, 0.77, 33.62], [4.07, 2.71, 32.51], [6.01, 2.35, 30.83], [4.2, 1.25, 27.76], [2.03, 6.67, 43.59], [4.08, 6.67, 42.45], [2.03, 4.7, 41.27], [-0.02, 6.67, 40.01], [2.03, 6.67, 38.73], [-0.01, 4.7, 37.49], [2.03, 6.67, 36.25], [4.08, 6.71, 34.96], [2.05, 4.66, 33.85], [-0.02, 6.64, 32.63], [2.02, 6.68, 31.45], [0.0, 4.62, 30.49], [6.13, 6.67, 43.59], [-0.02, 6.67, 42.45], [6.13, 4.7, 41.27], [4.08, 6.67, 40.01], [6.13, 6.67, 38.73], [4.08, 4.7, 37.49], [6.13, 6.67, 36.25], [-0.02, 6.68, 35.02], [6.1, 4.67, 33.83], [4.1, 6.84, 32.52], [6.16, 6.71, 31.4], [4.06, 4.63, 30.38], [2.03, 10.6, 43.59], [4.08, 10.6, 42.45], [2.03, 8.63, 41.27], [-0.02, 10.6, 40.01], [2.03, 10.6, 38.73], [-0.01, 8.64, 37.49], [2.03, 10.6, 36.25], [4.08, 10.59, 34.85], [1.98, 8.66, 33.76], [-0.02, 10.96, 32.35], [1.78, 11.64, 30.68], [-0.02, 9.02, 30.27], [6.13, 10.6, 43.59], [-0.02, 10.6, 42.45], [6.13, 8.63, 41.27], [4.08, 10.6, 40.01], [6.13, 10.6, 38.73], [4.08, 8.64, 37.49], [6.13, 10.6, 36.25], [-0.01, 10.72, 34.86], [6.19, 8.65, 33.77], [4.09, 0.87, 30.94], [6.41, 11.67, 30.64], [4.11, 9.73, 30.56]], "largest_force_eV_per_A": 0.032}, "notes_on_the_results": {"warnings": ["PbZrO₃'s bare levels, and so the dipole, are those of its partly filled plane, and may be far from a real surface's. So may the line-up, where the crystals hardly bond.", "The joined cell has rearranged, moving an atom of Pb in PbZrO₃ by 2.7 Å and an atom of Cu in LaCu₂ by 2.6 Å, and another search could end elsewhere.", "The crystals have begun to react or mix, and the values include that. These atoms have lost at least half of their shortest bonds to their own crystal, and are bonded to the other: 2 Pb of PbZrO₃ (from O to Cu).", "Alone, the slab of PbZrO₃ has rearranged, moving an atom of Pb by 1.7 Å. Its bare levels are that slab's, and the work is measured against it."]}, "run_times": ["structure search with the learned potential PET-MAD and D3 (212 atoms): 693 s on 16 vCPUs (Intel Xeon).", "r²SCAN+rVV10 potentials and edges of a bulk crystal in our DFT code (40 atoms): 16 s on 16 vCPUs (Intel Xeon).", "HSE06 band edges of a bulk crystal in our DFT code (40 atoms): 50 s on 60 vCPUs (AMD EPYC).", "r²SCAN+rVV10 relaxation of a slab in our DFT code, 5 runs (140 to 212 atoms): 165 to 1,414 s each on 16 vCPUs (AMD EPYC, Intel Xeon).", "r²SCAN+rVV10 single point of a slab in our DFT code, 3 runs (212 atoms): 370 to 487 s each on 60 vCPUs (AMD EPYC).", "r²SCAN+rVV10 single point of a slab in our DFT code, 2 runs (140 atoms): 166 to 175 s each on 16 vCPUs (AMD EPYC).", "r²SCAN+rVV10 relaxation of a slab in our DFT code, 2 runs (72 atoms): 291 to 725 s each on 16 vCPUs (AMD EPYC).", "r²SCAN+rVV10 single point of a slab in our DFT code, 2 runs (72 atoms): 1,040 to 1,117 s each on 16 vCPUs (AMD EPYC)."]}